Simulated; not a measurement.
{"reaction": "WBr5 + SiCl2 → W(SiBrCl2)Br4", "what": "Insertion in the gas: SiCl2 inserts into the W–Br bond.", "about": "One reaction of two uncharged molecules in the gas. The first is a precursor for atomic layer or chemical vapour deposition, a fragment of one or the product of its earlier exchanges, and the other a co-reactant, etchant, by-product or radical that it may meet. Such reactions run where doses overlap, and are only analogues of those on a surface. The reaction was listed by rule, so the same pair may react faster in another way, and its molecules may never have been made. Each is taken as a monomer, though some, such as BH3 and many of Al's, dimerise. Formulas show which atoms are joined, and no multiple bonds.", "method": {"program": "PySCF 2.15.1, in Gaussian basis sets with density fitting. Elements beyond Kr have scalar-relativistic core potentials, and lighter ones no relativity.", "search": "The learned potential OrbMol-v2 searched each molecule's shapes, conformers and spins. It sought the path from random guesses with the bonds half made, and by drawing the free molecules together, and followed each saddle down on both sides. Isomers of one complex are taken to interconvert freely.", "structures": "The lowest few forms of each molecule and the lowest path's saddles were relaxed in ωB97X-D3(BJ), in def2-TZVP with def2-SVP on C and H. So were that path's intermediates, and the reactants' complex and the deepest one where the potential binds them by over 34 kJ/mol, in one whole spin. That functional also gave the harmonic vibrations (by finite differences), the dipoles, the Mayer bond orders and the Hirshfeld charges, whose free atoms are spherical, spin-restricted Hartree–Fock ones.", "energies": "Single points on those structures in def2-TZVPD, with no counterpoise correction. ωB97M-V is the main method, and each molecule has the spin that is lowest in it. Open shells are unrestricted, and so is a singlet saddle, pair's complex or molecule with a partly filled d shell, where ωB97X-D3(BJ) finds that lower. Those states were tested for stability only in that functional, from which the others start. The d⁰ molecules of Cr, Ru and Os were tested too, unless a doubt says otherwise, but are taken as open shells only where all four functionals prefer that by 8 kJ/mol or more, since exact exchange favours it. Other singlet molecules are restricted and untested. r²SCAN has no exact exchange, and usually puts barriers too low. Spin–orbit coupling is left out, but for the levels of free O, OH and halogen atoms, which are from separate first-order PBE0 runs in our DFT code.", "thermal_terms": "Ideal gases at 1 bar, of rigid rotors with unscaled harmonic vibrations, each in one conformer. The entropy of modes under about 100 cm⁻¹ is damped by Grimme's formula. All the methods share these terms.", "rates": "Transition-state theory from the free reactants over each saddle, with Eckart's tunnelling. That is in series with their meeting, as hard spheres 5 Å across, and with the products' parting, by detailed balance with such a meeting (or for a single product, with its falling apart at kT/h). They're forward rates, in the limit of high pressure, with any complex in a steady state. An error of 10 kJ/mol changes one eightfold at 300 °C. The shared entropies' error can be tenfold too, and isn't in the spread."}, "known_errors": ["Against measurements on small molecules, ωB97M-V missed three of our five marks. Its reaction enthalpies are off by 7 kJ/mol on average (8%) in 27 cases with no transition metal, which passed, and by 20 (24%) in 14 with one, which missed. Its 16 rates of abstraction are off threefold on average, which passed. Its 12 other rates are off twentyfold, and their changes between like cases by 106%, which missed. The worst are its only two of transition metals: Ti(NMe2)4 with NH3 is ten million times too slow, for no known reason, and Fe(CO)4 with H2, which changes spin, 20,000 times too fast. Its 20 activation energies are off by 7 kJ/mol (42%), which missed. In that order CCSD(T), which lacks that Ti case, is off by 6%, 16%, elevenfold, eightfold and 21%. Four more cases have no calculated rate. Nearly all the rates are of silanes and germanes, and none is of Mo, W, Ru, Rh or Ir, nor of an exchange between centres, a silylation, an addition to an oxo or a transfer of O.", "In 47 random cases with a rate, most of them small, a separate search from other random starts gave one over ten times higher in 1 (2%), by 300,000 times, and over ten times lower in 2.", "DFT refines only the potential's lowest saddle for a stage, unless that fails. "], "molecules": {"WBr5": {"spin": "doublet", "reacting_bonds": ["W–Br 2.39 Å, order 1.20"], "charges_e": ["W +0.39"], "dipole_D": 1.19, "symmetry_number": 2}, "SiCl2": {"spin": "singlet", "dipole_D": 0.89, "symmetry_number": 2}, "W(SiBrCl2)Br4": {"spin": "doublet", "reacting_bonds": ["W–Si 2.50 Å, order 0.86", "Si–Br 2.25 Å, order 0.99"], "charges_e": ["W +0.26", "Si +0.22"], "dipole_D": 1.15, "symmetry_number": 1}}, "the_parted_bond_in_the_product": "W–Br 2.83 Å, order 0.38", "reaction_enthalpy_at_298_K_kJ_mol": {"ωB97M-V": -157.0, "PW6B95-D3(BJ)": -165.0, "PBE0-D3(BJ)": -173.2, "r²SCAN-D4": -160.6, "range": "16.2 kJ/mol, 10% of their mean size", "signs": "agree"}, "of_which_zero_point_kJ_mol": 6.5, "reaction_entropy_at_298_K_J_mol_K": -187.6, "ωB97M-V_reaction_free_energy_at_1_bar_kJ_mol": {"100 °C": -86.2, "200 °C": -66.5, "300 °C": -46.9, "400 °C": -27.3}, "paths": [{"whole_spin": "doublet", "tries": 64, "path": "The lowest found. A lower one may exist.", "stages": [{"no_barrier": "On the potential the free reactants can fall together into the product with no barrier. ωB97X-D3(BJ) single points at 25 places on that approach, from +2 to -215 kJ/mol over those molecules in their lowest spins, show none over 4 kJ/mol, though one between two of them wouldn't show, and that functional and basis tend to bind more than ωB97M-V does."}], "lowest_complexes_found": [{"what": "the reactants' complex", "enthalpy_over_the_free_reactants_at_298_K_kJ_mol": {"ωB97M-V": -50.0, "PW6B95-D3(BJ)": -63.3, "PBE0-D3(BJ)": -63.0, "r²SCAN-D4": -54.0, "range": "13.3 kJ/mol, 23% of their mean size", "signs": "agree"}, "entropy_at_298_K_J_mol_K": -175.2, "parting": ["W–Br 2.63 Å, order 0.59"], "forming": ["W–Si 3.52 Å, order 0.00", "Si–Br 2.50 Å, order 0.67"], "other_bonds_between_the_two": ["W–Cl 2.51 Å, order 0.56"], "charge_on_the_first_reactants_atoms_e": 0.06, "spin_on_them": 0.96}]}], "rates": {"no_saddle": "The methods enter only by the reaction's free energy, so their agreement says nothing of the rate's error.", "°C": [100, 200, 300, 400], "log10_rate_constant_cm3_per_molecule_and_s": {"hard spheres": [-9.6, -9.6, -9.5, -9.5]}, "ωB97M-V_log10_chance_per_collision": [0.0, 0.0, 0.0, 0.0], "ωB97M-V_limited_at_300_°C_by": "the reactants' meeting, so this is only a ceiling, and the need to line up can make the real rate far lower"}, "doubts": ["A single product has to lose its energy in collisions, so at a reactor's low pressure the rate can be far lower, or the product may fall apart in another way.", "An open 5d shell has strong spin–orbit coupling, which is left out, and can move these energies by tens of kJ/mol."], "notes_on_the_results": {"doubts": ["In the product the parted bond is only 0.44 Å longer than it was, so some of it remains, as a bridge or as in a σ complex."]}, "run_times": ["search over shapes, conformers and spins, with the learned potential OrbMol-v2, 3 runs (3 to 9 atoms): 10 to 43 s each on 4 vCPUs (AMD EPYC).", "ωB97X-D3(BJ) relaxations and vibrations, and single points in four functionals, in PySCF, 2 runs (6 to 9 atoms): 6,955 to 7,978 s each on 16 vCPUs (AMD EPYC).", "ωB97X-D3(BJ) relaxations and vibrations, and single points in four functionals, in PySCF (3 atoms): 74 s on 4 vCPUs (AMD EPYC).", "search for a reaction's path, with the learned potential OrbMol-v2 (9 atoms): 140 s on 16 vCPUs (AMD EPYC).", "ωB97X-D3(BJ) single points along a path, in PySCF (9 atoms): 6,809 s on 16 vCPUs (AMD EPYC).", "ωB97X-D3(BJ) relaxation of a complex, its vibrations, and single points in four functionals, in PySCF (9 atoms): 6,718 s on 16 vCPUs (AMD EPYC)."]}